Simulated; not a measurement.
{"subject": "Diffusion of the Ti interstitial along the Σ13 (510)[001] symmetric tilt boundary of TiN (rock salt)", "series": ["Interstitials diffusing along the Σ13 (510)[001] symmetric tilt boundary of TiN (rock salt), in which the moving element changes", "Diffusion of the Ti interstitial along grain boundaries of TiN (rock salt), in which the boundary changes"], "method": "Plane-wave PAW r²SCAN, at a cutoff of 510 eV, with no spin–orbit coupling, zero-point energy, tunnelling or entropy. The periodic cell has 232 sites and one defect, 8.5 Å from its images. Its size is fixed, as are the atoms at its second boundary, 13.3 Å away. The perfect crystal's cell has 128 sites, and meshes that are about as dense. The perfect crystal's lowest form was also relaxed in r²SCAN in a cell of 432 sites. That changes its lowest energy by -0.22 eV in r²SCAN, and the segregation energies count from there. PBEsol and RPBE take r²SCAN's change. The perfect crystal's barriers are still the smaller cell's. A learned potential proposed the defect's forms and the hops between them, some of several atoms at once, within about 4.5 Å of the boundary. An optimiser of ours then relaxed on r²SCAN's forces the forms that might be lowest, and the forms and saddles of the lowest routes, aiming at 0.03 eV/Å, on 4 k-points and with a Gaussian smearing of 0.25 eV. Those runs had no spin. Hops in which atoms pass from site to site in a ring round the cell were left out. Each relaxed hop was traced from end to end, in steps that move no atom by more than about 1 Å, so a short one may have no points but its ends and its top. No frequencies were calculated. Each energy is a single point on 24 k-points, with a search for lower electronic states, extrapolated from a smearing of 0.15 eV. There the program solves a few k-points and interpolates to the rest, and the search's trials take a coarser mesh. The other methods are such single points on r²SCAN's deciding structures, on 24 k-points, scaled to their own volume of TiN: PBEsol (480 eV, lengths × 0.9931) and RPBE (480 eV, lengths × 1.01). Lengths, charges and moments are r²SCAN's. A route is a chain of hops that carries the defect on without end, at least partly along the named direction, and its migration barrier is its highest point over that defect's lowest form. Of the host's atoms only Ti was sent from site to site, so forms and routes with antisites weren't sought, though any that turned up count. They could raise or lower the barrier. The clean boundary has the crystal's composition, and a strongly bound defect may mean that a real one doesn't. Each migration barrier counts from the lowest state in its own cell, so where the boundary binds the mover it can have a higher one than the crystal and still carry more.", "known_errors": "In random cases without a gap, a second search, twice as hard and on another potential, changed the easiest direction's value by 0.03 eV on average (2% of the mean value), and by over 0.1 eV in 4 of 32, and the other direction's by 0.02 eV on average (1% of the mean value), and by over 0.1 eV in 3 of 32. In tests, mostly of metals' grain boundaries, a new search in a cell of about twice the area changed the easiest direction's value by 0.15 eV on average (8% of the mean value), and by over 0.1 eV in 7 of 12, and the other direction's by 0.13 eV on average (6% of the mean value), and by over 0.1 eV in 3 of 11. One ordered boundary or interface at 0 K isn't a real one, which is more disordered and has many routes. ", "lab_check": "Too few measurements could be compared to pass or fail our migration barriers in conducting compounds. The mean error of r²SCAN was 1.56 eV for 3 loosely measured activation energies of guests in films of TiN (205% of their size, with all of ours too high). Such measurements disagree widely, and a film may have open gaps between its grains.", "clean_boundary": {"method": "r²SCAN", "crystal": "rock salt", "sigma": 13, "disorientation_deg": 22.62, "energy_J_m2": 2.165, "excess_volume_A": 1.24, "work_of_separation_J_m2": 1.45, "roomiest_hole_radius_A": 2.83, "roomiest_hole_radius_in_the_bulk_A": 1.83, "repeat_in_coincidence_cells": 1, "found_by": "A search of 475 trials on interatomic potentials, ranked by the learned PET-MAD, varied the grains' slide, the boundary's number of atoms and its repeat, at the crystal's composition. r²SCAN relaxed the lowest candidates, and this is the lowest of those that ended soundly, or the simplest that ties with it."}, "doubts": ["Some of these results are doubtful; see the notes after them."], "in_the_perfect_crystal": [{"defect": "the Ti interstitial", "searched": {"PET-MAD": {"starts": 39, "forms": 3, "paths": 180}, "r²SCAN": {"forms": 3, "paths": 6, "further_tops_looked_at": 12}}, "forms": [{"form": "A", "Ti_atom_farthest_off_a_site": {"neighbours_A": {"N": [1.9, 1.9, 1.9, 1.91], "Ti": [2.27, 2.28, 2.28, 2.28]}, "next_atom_beyond_those_A": 3.55, "Voronoi_volume_A3": 7.6, "from_the_nearest_Ti_site_A": 1.82, "Bader_charge_e": 1.38}, "host_atoms_well_off_their_sites": 1, "over_the_lowest_form_eV": {"r²SCAN": 0.0}}, {"form": "B", "Ti_atom_farthest_off_a_site": {"neighbours_A": {"N": [1.92, 1.92, 1.92], "Ti": [1.95]}, "next_atom_beyond_those_A": 2.47, "Voronoi_volume_A3": 9.2, "from_the_nearest_Ti_site_A": 0.98, "Bader_charge_e": 1.12, "moment_muB": 0.16}, "host_atoms_well_off_their_sites": 2, "over_the_lowest_form_eV": {"r²SCAN": 0.07}}], "main_hops": [{"hop": 1, "between_forms": ["A", "B"], "atoms_that_move_A": [["Ti", 0.85]], "Ti_at_the_top": {"neighbours_A": {"N": [1.9, 1.9, 1.91, 2.13], "Ti": [2.09, 2.34, 2.36, 2.36]}, "next_atom_beyond_those_A": 3.25, "Voronoi_volume_A3": 8.2, "Bader_charge_e": 1.27}, "top_over_its_two_ends_eV": {"r²SCAN": [0.16, 0.09]}, "top_over_the_lowest_form_eV": {"r²SCAN": 0.16}}], "lowest_route_in_any_direction": {"hops_in_a_repeat": 4, "repeat_A": 5.98, "highest_hop": 1, "migration_barrier_eV": {"r²SCAN": 0.16, "PBEsol": 0.09, "RPBE": 0.15}}}], "at_the_boundary": [{"defect": "the Ti interstitial", "searched": {"PET-MAD": {"starts": 113, "forms": 15, "paths": 194}, "r²SCAN": {"forms": 7, "paths": 3, "further_tops_looked_at": 20}}, "forms": [{"form": "A", "Ti_atom_farthest_off_a_site": {"height_A": 0.63, "neighbours_A": {"N": [1.93, 1.97]}, "next_atom_beyond_those_A": 2.77, "Voronoi_volume_A3": 20.2, "from_the_nearest_Ti_site_A": 2.72, "Bader_charge_e": 0.86}, "host_atoms_well_off_their_sites": 1, "over_the_lowest_form_eV": {"r²SCAN": 0.0}}, {"form": "B", "Ti_atom_farthest_off_a_site": {"height_A": 0.5, "neighbours_A": {"N": [1.94, 1.99, 2.15]}, "next_atom_beyond_those_A": 2.84, "Voronoi_volume_A3": 16.1, "from_the_nearest_Ti_site_A": 2.82, "Bader_charge_e": 1.2}, "host_atoms_well_off_their_sites": 2, "over_the_lowest_form_eV": {"r²SCAN": 0.65}}, {"form": "C", "Ti_atom_farthest_off_a_site": {"height_A": 0.58, "neighbours_A": {"N": [1.88, 2.0, 2.23]}, "next_atom_beyond_those_A": 2.65, "Voronoi_volume_A3": 16.8, "from_the_nearest_Ti_site_A": 2.68, "Bader_charge_e": 1.13}, "host_atoms_well_off_their_sites": 2, "over_the_lowest_form_eV": {"r²SCAN": 1.23}}, {"form": "D", "Ti_atom_farthest_off_a_site": {"height_A": 0.0, "neighbours_A": {"N": [2.15, 2.15, 2.33, 2.33], "Ti": [2.57, 2.57, 2.7, 2.7]}, "next_atom_beyond_those_A": 3.62, "Voronoi_volume_A3": 16.9, "from_the_nearest_Ti_site_A": 2.45, "Bader_charge_e": 1.15, "moment_muB": 1.11}, "host_atoms_well_off_their_sites": 1, "over_the_lowest_form_eV": {"r²SCAN": 1.27}}, {"form": "E", "Ti_atom_farthest_off_a_site": {"height_A": 0.04, "neighbours_A": {"N": [1.99, 2.13, 2.14]}, "next_atom_beyond_those_A": 2.46, "Voronoi_volume_A3": 17.7, "from_the_nearest_Ti_site_A": 2.36, "Bader_charge_e": 1.18, "moment_muB": 0.06}, "host_atoms_well_off_their_sites": 2, "over_the_lowest_form_eV": {"r²SCAN": 1.39}}, {"form": "F", "Ti_atom_farthest_off_a_site": {"height_A": 0.12, "neighbours_A": {"N": [1.82, 2.08, 2.31]}, "next_atom_beyond_those_A": 2.65, "Voronoi_volume_A3": 16.8, "from_the_nearest_Ti_site_A": 2.53, "Bader_charge_e": 1.26, "moment_muB": 0.04}, "host_atoms_well_off_their_sites": 2, "over_the_lowest_form_eV": {"r²SCAN": 1.59}}, {"form": "G", "Ti_atom_farthest_off_a_site": {"height_A": 0.03, "neighbours_A": {"N": [2.06, 2.11, 2.14]}, "next_atom_beyond_those_A": 2.47, "Voronoi_volume_A3": 17.4, "from_the_nearest_Ti_site_A": 2.38, "Bader_charge_e": 1.17}, "host_atoms_well_off_their_sites": 2, "over_the_lowest_form_eV": {"r²SCAN": 1.81}}], "main_hops": [{"hop": 1, "between_forms": ["A", "A"], "atoms_that_move_A": [["Ti", 2.46]], "Ti_at_the_top": {"height_A": 0.0, "neighbours_A": {"N": [2.21, 2.21]}, "next_atom_beyond_those_A": 2.53, "Voronoi_volume_A3": 19.1, "Bader_charge_e": 0.79, "moment_muB": 0.28}, "top_over_its_two_ends_eV": {"r²SCAN": [0.83, 0.83]}, "top_over_the_lowest_form_eV": {"r²SCAN": 0.83}}, {"hop": 2, "between_forms": ["A", "D"], "atoms_that_move_A": [["Ti", 3.12]], "Ti_at_the_top": {"height_A": 0.01, "neighbours_A": {"N": [2.21, 2.23]}, "next_atom_beyond_those_A": 2.67, "Voronoi_volume_A3": 21.0, "Bader_charge_e": 0.91, "moment_muB": 1.64}, "top_over_its_two_ends_eV": {"r²SCAN": [1.25, -0.01]}, "top_over_the_lowest_form_eV": {"r²SCAN": 1.25}}, {"hop": 3, "between_forms": ["A", "D"], "atoms_that_move_A": [["Ti", 4.05], ["Ti", 3.07], ["Ti", 2.96]], "Ti_at_the_top": {"height_A": 0.4, "neighbours_A": {"N": [1.92, 2.01, 2.12, 2.19], "Ti": [2.34]}, "next_atom_beyond_those_A": 2.66, "Voronoi_volume_A3": 11.2, "Bader_charge_e": 1.33, "moment_muB": -0.0}, "top_over_its_two_ends_eV": {"r²SCAN": [5.79, 4.52]}, "top_over_the_lowest_form_eV": {"r²SCAN": 5.79}}], "lowest_route_along_[001]": {"hops_in_a_repeat": 2, "repeat_A": {"[001]": 4.23, "[1-50]": 0.0}, "highest_hop": 1, "migration_barrier_eV": {"r²SCAN": 0.83, "PBEsol": 0.72, "RPBE": 0.79}}, "lowest_route_along_[1-50]": {"hops_in_a_repeat": 2, "repeat_A": {"[001]": 4.23, "[1-50]": 10.79}, "highest_hop": 3, "migration_barrier_eV": {"r²SCAN": 5.79, "PBEsol": 5.94, "RPBE": 5.11}}}], "result": {"in the perfect crystal": {"migration_barrier_eV": {"r²SCAN": 0.16, "PBEsol": 0.09, "RPBE": 0.15}}, "along [001]": {"migration_barrier_eV": {"r²SCAN": 0.83, "PBEsol": 0.72, "RPBE": 0.79}}, "along [1-50]": {"migration_barrier_eV": {"r²SCAN": 5.79, "PBEsol": 5.94, "RPBE": 5.11}}, "segregation_energy_eV_negative_if_bound": {"r²SCAN": -8.79, "PBEsol": -8.75, "RPBE": -7.83}, "easiest_top_over_the_lowest_state_in_the_perfect_crystal_eV": {"r²SCAN": -7.96, "PBEsol": -8.03, "RPBE": -7.04}, "easiest_direction_less_the_perfect_crystal_eV": {"r²SCAN": 0.68, "PBEsol": 0.63, "RPBE": 0.64}, "agreement": "The methods agree on the sign. In r²SCAN, PBEsol and RPBE the migration barrier is higher along the boundary. They span 0.05 eV, or 7% of the largest.", "with_the_segregation_energy_counted": {"about": "That difference plus the segregation energy is the change in the activation energy of the flux that this defect carries, while it's dilute and in equilibrium with the perfect crystal. A strongly bound one soon fills its sites, and then gains less. Another defect may carry more.", "easiest_direction_less_the_perfect_crystal_eV": {"r²SCAN": -8.12, "PBEsol": -8.12, "RPBE": -7.19}, "agreement": "The methods agree on the sign. In r²SCAN, PBEsol and RPBE that flux has a lower activation energy along the boundary. They span 0.93 eV, or 11% of the largest."}, "log10_rates": {"about": "The common logarithm of (kT/h) exp(−E/kT), per second, with that migration barrier as E. The prefactor is assumed, and entropies and correlation are left out, so it may be off by a few powers of ten. It's for a defect that is already there.", "at_100_C": {"easiest direction": {"r²SCAN": 1.7, "PBEsol": 3.2, "RPBE": 2.2, "spread": 1.5}, "perfect crystal": {"r²SCAN": 10.7, "PBEsol": 11.7, "RPBE": 10.9, "spread": 1.0}}, "at_400_C": {"easiest direction": {"r²SCAN": 6.9, "PBEsol": 7.8, "RPBE": 7.2, "spread": 0.9}, "perfect crystal": {"r²SCAN": 11.9, "PBEsol": 12.5, "RPBE": 12.0, "spread": 0.6}}}}, "structures": {"of": "the Ti interstitial, at the boundary, relaxed in r²SCAN", "cell_A": [[8.4644, 0.0, 0.0], [4.2322, 10.79, 0.0], [0.0, 0.0, 26.5496]], "boundary_at_z_A": 13.27, "symbols": "N N N N N N N N N N N N Ti Ti Ti Ti Ti Ti Ti Ti Ti Ti Ti Ti N N N N N N N N N N N N N N N N N N N N N N N N N N N N N N N N N N N N N N N N N N N N N N N N N N N N N N N N N N N N N N N N N N N N N N N N N N N N N N N N N N N N N N N N N N N N N N N N N N N N N N N N Ti Ti Ti Ti Ti Ti Ti Ti Ti Ti Ti Ti Ti Ti Ti Ti Ti Ti Ti Ti Ti Ti Ti Ti Ti Ti Ti Ti Ti Ti Ti Ti Ti Ti Ti Ti Ti Ti Ti Ti Ti Ti Ti Ti Ti Ti Ti Ti Ti Ti Ti Ti Ti Ti Ti Ti Ti Ti Ti Ti Ti Ti Ti Ti Ti Ti Ti Ti Ti Ti Ti Ti Ti Ti Ti Ti Ti Ti Ti Ti Ti Ti Ti Ti Ti Ti Ti Ti Ti Ti Ti Ti Ti Ti Ti Ti Ti Ti Ti Ti Ti Ti Ti Ti Ti", "lowest_form_A": [[1.06, 7.42, 0.96], [3.17, 5.31, 1.12], [1.06, 3.24, 1.57], [3.17, 3.24, 24.98], [1.06, 5.31, 25.43], [3.17, 7.42, 25.59], [5.29, 7.42, 0.96], [7.41, 5.31, 1.12], [5.29, 3.24, 1.57], [7.41, 3.24, 24.98], [5.29, 5.31, 25.43], [7.41, 7.42, 25.59], [3.17, 7.29, 0.97], [1.06, 5.28, 1.25], [3.17, 3.27, 1.74], [1.06, 3.27, 24.81], [3.17, 5.28, 25.3], [1.06, 7.29, 25.58], [7.41, 7.29, 0.97], [5.29, 5.28, 1.25], [7.41, 3.27, 1.74], [5.29, 3.27, 24.81], [7.41, 5.28, 25.3], [5.29, 7.29, 25.58], [3.18, 1.22, 2.02], [1.06, 9.99, 2.5], [3.18, 7.91, 2.92], [1.06, 5.79, 3.28], [3.17, 3.72, 3.69], [1.06, 1.65, 4.13], [3.18, 10.37, 4.58], [1.06, 8.3, 5.0], [3.18, 6.21, 5.41], [1.06, 4.14, 5.81], [3.18, 2.07, 6.23], [1.06, -0.02, 6.66], [3.17, 8.69, 7.05], [1.06, 6.61, 7.46], [3.18, 4.54, 7.87], [1.06, 2.47, 8.26], [3.17, 0.39, 8.71], [1.06, 9.1, 9.14], [3.17, 7.04, 9.58], [1.06, 4.96, 9.98], [3.18, 2.86, 10.32], [1.06, 0.77, 10.78], [3.16, 9.52, 11.25], [1.06, 7.48, 11.69], [3.17, 5.42, 12.15], [1.06, 3.22, 12.34], [3.19, 3.42, 14.27], [1.06, 5.52, 14.38], [3.18, 7.57, 14.83], [1.06, 9.6, 15.28], [3.19, 0.83, 15.79], [1.06, 2.92, 16.24], [3.18, 5.03, 16.56], [1.06, 7.1, 16.96], [3.18, 9.16, 17.4], [1.06, 0.44, 17.84], [3.18, 2.51, 18.28], [1.06, 4.59, 18.68], [3.18, 6.66, 19.08], [1.06, 8.73, 19.5], [3.17, 0.02, 19.91], [1.06, 2.1, 20.32], [3.17, 4.18, 20.74], [1.06, 6.24, 21.14], [3.18, 8.32, 21.55], [1.06, 10.39, 21.98], [3.17, 1.67, 22.42], [1.06, 3.74, 22.86], [3.18, 5.81, 23.26], [1.06, 7.93, 23.63], [3.18, 10.01, 24.06], [1.06, 1.23, 24.54], [7.41, 1.22, 2.02], [5.29, 9.99, 2.49], [7.41, 7.91, 2.92], [5.29, 5.79, 3.28], [7.41, 3.72, 3.69], [5.29, 1.65, 4.13], [7.41, 10.37, 4.58], [5.29, 8.3, 5.0], [7.41, 6.21, 5.41], [5.29, 4.14, 5.81], [7.41, 2.07, 6.23], [5.29, -0.01, 6.64], [7.41, 8.69, 7.05], [5.29, 6.62, 7.46], [7.4, 4.54, 7.87], [5.29, 2.46, 8.27], [7.41, 0.39, 8.71], [5.29, 9.1, 9.14], [7.41, 7.04, 9.58], [5.29, 4.96, 9.99], [7.4, 2.86, 10.32], [5.29, 0.76, 10.79], [7.42, 9.52, 11.25], [5.29, 7.5, 11.71], [7.41, 5.42, 12.15], [5.29, 3.32, 12.33], [7.39, 3.42, 14.27], [5.29, 5.5, 14.39], [7.4, 7.57, 14.83], [5.29, 9.61, 15.25], [7.39, 0.83, 15.79], [5.29, 2.9, 16.21], [7.41, 5.03, 16.56], [5.29, 7.1, 16.96], [7.41, 9.16, 17.4], [5.29, 0.43, 17.85], [7.41, 2.51, 18.28], [5.29, 4.59, 18.68], [7.41, 6.66, 19.08], [5.29, 8.73, 19.5], [7.41, 0.02, 19.91], [5.29, 2.1, 20.32], [7.41, 4.18, 20.74], [5.29, 6.24, 21.14], [7.41, 8.32, 21.55], [5.29, 10.39, 21.98], [7.41, 1.67, 22.42], [5.29, 3.74, 22.85], [7.41, 5.81, 23.26], [5.29, 7.93, 23.63], [7.41, 10.01, 24.06], [5.29, 1.23, 24.53], [1.06, 1.25, 2.19], [3.18, 10.05, 2.62], [1.06, 7.96, 2.87], [3.18, 5.79, 3.33], [1.06, 3.73, 3.73], [3.17, 1.67, 4.18], [1.06, 10.36, 4.61], [3.18, 8.28, 4.97], [1.06, 6.21, 5.36], [3.17, 4.14, 5.77], [1.06, 2.06, 6.19], [3.17, -0.02, 6.63], [1.06, 8.7, 7.08], [3.17, 6.63, 7.51], [1.06, 4.54, 7.9], [3.18, 2.47, 8.31], [1.06, 0.41, 8.75], [3.18, 9.09, 9.11], [1.06, 7.0, 9.54], [3.18, 4.96, 9.95], [1.06, 2.87, 10.33], [3.25, 0.72, 10.73], [1.06, 9.49, 11.09], [3.15, 7.47, 11.54], [1.06, 5.4, 12.08], [3.24, 3.38, 12.33], [1.06, 3.47, 14.33], [3.14, 5.53, 14.47], [1.06, 7.54, 15.0], [3.17, 9.57, 15.45], [1.06, 0.79, 15.82], [3.2, 2.85, 16.17], [1.06, 5.04, 16.61], [3.18, 7.08, 17.0], [1.06, 9.14, 17.44], [3.15, 0.44, 17.88], [1.06, 2.52, 18.24], [3.17, 4.6, 18.65], [1.06, 6.67, 19.05], [3.17, 8.73, 19.46], [1.06, 0.02, 19.93], [3.18, 2.1, 20.36], [1.06, 4.16, 20.78], [3.18, 6.24, 21.19], [1.06, 8.31, 21.59], [3.17, 10.38, 21.94], [1.06, 1.69, 22.39], [3.18, 3.75, 22.82], [1.06, 5.81, 23.21], [3.18, 7.98, 23.68], [1.06, 10.07, 23.94], [3.17, 1.26, 24.36], [5.29, 1.25, 2.19], [7.41, 10.05, 2.62], [5.29, 7.97, 2.88], [7.41, 5.79, 3.33], [5.29, 3.73, 3.73], [7.41, 1.67, 4.18], [5.29, 10.36, 4.6], [7.4, 8.28, 4.97], [5.29, 6.21, 5.36], [7.41, 4.14, 5.77], [5.29, 2.06, 6.19], [7.41, -0.02, 6.63], [5.29, 8.7, 7.08], [7.41, 6.63, 7.51], [5.29, 4.55, 7.91], [7.4, 2.47, 8.31], [5.29, 0.39, 8.67], [7.4, 9.1, 9.11], [5.29, 7.01, 9.54], [7.4, 4.96, 9.95], [5.29, 2.82, 10.38], [7.34, 0.72, 10.73], [5.29, 9.44, 11.11], [7.43, 7.47, 11.54], [5.29, 5.48, 12.05], [7.35, 3.38, 12.33], [5.29, 3.52, 14.27], [7.44, 5.53, 14.47], [5.29, 7.56, 14.99], [7.41, 9.57, 15.45], [5.29, 0.76, 15.9], [7.38, 2.85, 16.17], [5.29, 5.03, 16.62], [7.4, 7.08, 17.0], [5.29, 9.15, 17.43], [7.43, 0.44, 17.88], [5.29, 2.52, 18.24], [7.41, 4.6, 18.65], [5.29, 6.67, 19.04], [7.41, 8.73, 19.46], [5.29, 0.02, 19.92], [7.4, 2.1, 20.36], [5.29, 4.17, 20.78], [7.41, 6.24, 21.19], [5.29, 8.31, 21.59], [7.41, 10.38, 21.94], [5.29, 1.69, 22.39], [7.41, 3.75, 22.82], [5.29, 5.81, 23.22], [7.41, 7.98, 23.68], [5.29, 10.07, 23.94], [7.41, 1.26, 24.36], [1.06, 1.27, 12.65]], "top_of_the_easiest_route_A": [[1.06, 7.42, 0.96], [3.17, 5.31, 1.12], [1.06, 3.24, 1.57], [3.17, 3.24, 24.98], [1.06, 5.31, 25.43], [3.17, 7.42, 25.59], [5.29, 7.42, 0.96], [7.41, 5.31, 1.12], [5.29, 3.24, 1.57], [7.41, 3.24, 24.98], [5.29, 5.31, 25.43], [7.41, 7.42, 25.59], [3.17, 7.29, 0.97], [1.06, 5.28, 1.25], [3.17, 3.27, 1.74], [1.06, 3.27, 24.81], [3.17, 5.28, 25.3], [1.06, 7.29, 25.58], [7.41, 7.29, 0.97], [5.29, 5.28, 1.25], [7.41, 3.27, 1.74], [5.29, 3.27, 24.81], [7.41, 5.28, 25.3], [5.29, 7.29, 25.58], [3.19, 1.22, 2.03], [1.08, 10.0, 2.51], [3.19, 7.92, 2.93], [1.07, 5.8, 3.29], [3.19, 3.72, 3.7], [1.08, 1.66, 4.15], [3.2, 10.38, 4.59], [1.08, 8.31, 5.01], [3.2, 6.23, 5.42], [1.09, 4.16, 5.82], [3.21, 2.08, 6.24], [1.1, 0.0, 6.68], [3.21, 8.71, 7.06], [1.1, 6.63, 7.47], [3.22, 4.56, 7.87], [1.11, 2.48, 8.3], [3.23, 0.41, 8.73], [1.11, 9.13, 9.16], [3.22, 7.07, 9.59], [1.1, 4.98, 10.01], [3.24, 2.9, 10.31], [1.15, 0.8, 10.96], [3.22, 9.56, 11.28], [1.1, 7.52, 11.72], [3.2, 5.51, 12.16], [1.12, 3.27, 12.37], [3.11, 3.26, 14.18], [1.03, 5.51, 14.39], [3.13, 7.52, 14.83], [1.01, 9.56, 15.27], [3.08, 0.8, 15.59], [0.99, 2.9, 16.24], [3.13, 4.98, 16.54], [1.02, 7.07, 16.96], [3.12, 9.13, 17.39], [1.01, 0.41, 17.82], [3.12, 2.48, 18.25], [1.02, 4.57, 18.68], [3.14, 6.63, 19.08], [1.02, 8.71, 19.49], [3.14, 0.0, 19.87], [1.02, 2.08, 20.31], [3.14, 4.16, 20.72], [1.03, 6.23, 21.13], [3.15, 8.31, 21.54], [1.03, 10.38, 21.96], [3.15, 1.66, 22.4], [1.04, 3.72, 22.85], [3.16, 5.8, 23.26], [1.04, 7.92, 23.62], [3.16, 10.0, 24.04], [1.05, 1.22, 24.52], [7.42, 1.22, 2.03], [5.31, 10.0, 2.51], [7.42, 7.92, 2.93], [5.3, 5.8, 3.29], [7.42, 3.72, 3.7], [5.31, 1.66, 4.14], [7.43, 10.38, 4.59], [5.32, 8.31, 5.01], [7.43, 6.23, 5.42], [5.32, 4.16, 5.82], [7.44, 2.08, 6.24], [5.33, 0.0, 6.65], [7.44, 8.71, 7.06], [5.33, 6.64, 7.47], [7.45, 4.56, 7.88], [5.34, 2.48, 8.28], [7.46, 0.41, 8.74], [5.34, 9.14, 9.18], [7.45, 7.06, 9.59], [5.34, 5.0, 9.99], [7.48, 2.87, 10.36], [5.36, 0.79, 10.79], [7.48, 9.54, 11.27], [5.34, 7.55, 11.73], [7.44, 5.45, 12.16], [5.35, 3.39, 12.29], [7.35, 3.39, 14.26], [5.26, 5.45, 14.39], [7.36, 7.55, 14.82], [5.22, 9.54, 15.28], [7.33, 0.79, 15.76], [5.22, 2.87, 16.18], [7.36, 5.0, 16.56], [5.25, 7.06, 16.96], [7.36, 9.14, 17.37], [5.23, 0.41, 17.81], [7.35, 2.48, 18.27], [5.25, 4.56, 18.67], [7.37, 6.64, 19.08], [5.25, 8.71, 19.49], [7.37, 0.0, 19.9], [5.25, 2.08, 20.3], [7.38, 4.16, 20.73], [5.26, 6.23, 21.13], [7.38, 8.31, 21.54], [5.26, 10.38, 21.96], [7.38, 1.66, 22.41], [5.27, 3.72, 22.85], [7.39, 5.8, 23.26], [5.28, 7.92, 23.62], [7.39, 10.0, 24.04], [5.28, 1.22, 24.52], [1.07, 1.26, 2.2], [3.19, 10.06, 2.63], [1.07, 7.97, 2.88], [3.19, 5.8, 3.34], [1.07, 3.74, 3.74], [3.19, 1.68, 4.18], [1.08, 10.37, 4.62], [3.2, 8.29, 4.97], [1.09, 6.22, 5.37], [3.2, 4.15, 5.78], [1.09, 2.07, 6.21], [3.21, -0.0, 6.64], [1.09, 8.72, 7.1], [3.21, 6.65, 7.52], [1.1, 4.56, 7.92], [3.22, 2.49, 8.32], [1.13, 0.42, 8.74], [3.22, 9.11, 9.13], [1.1, 7.04, 9.56], [3.21, 5.02, 9.94], [1.11, 2.81, 10.43], [3.3, 0.75, 10.76], [1.12, 9.53, 11.11], [3.2, 7.51, 11.56], [1.11, 5.46, 12.08], [3.31, 3.48, 12.22], [0.92, 3.48, 14.32], [3.12, 5.46, 14.47], [1.03, 7.51, 14.99], [3.12, 9.53, 15.44], [0.94, 0.75, 15.79], [3.12, 2.81, 16.12], [1.02, 5.02, 16.61], [3.14, 7.04, 16.99], [1.01, 9.11, 17.42], [3.1, 0.43, 17.81], [1.01, 2.49, 18.23], [3.13, 4.56, 18.63], [1.02, 6.65, 19.04], [3.14, 8.72, 19.45], [1.02, -0.0, 19.91], [3.14, 2.07, 20.34], [1.03, 4.15, 20.77], [3.15, 6.22, 21.18], [1.03, 8.29, 21.58], [3.15, 10.37, 21.93], [1.04, 1.68, 22.37], [3.16, 3.74, 22.81], [1.04, 5.8, 23.21], [3.16, 7.97, 23.67], [1.04, 10.06, 23.92], [3.16, 1.26, 24.35], [5.3, 1.26, 2.2], [7.42, 10.06, 2.63], [5.3, 7.97, 2.88], [7.42, 5.8, 3.34], [5.31, 3.74, 3.74], [7.43, 1.68, 4.18], [5.32, 10.37, 4.62], [7.43, 8.29, 4.97], [5.32, 6.22, 5.37], [7.44, 4.15, 5.78], [5.33, 2.08, 6.21], [7.45, 0.0, 6.66], [5.33, 8.72, 7.11], [7.45, 6.64, 7.52], [5.33, 4.57, 7.91], [7.46, 2.49, 8.33], [5.34, 0.41, 8.68], [7.45, 9.12, 9.13], [5.34, 7.05, 9.56], [7.46, 4.99, 9.96], [5.37, 2.83, 10.37], [7.45, 0.72, 10.72], [5.34, 9.52, 11.13], [7.46, 7.5, 11.56], [5.32, 5.52, 12.06], [7.4, 3.46, 12.32], [5.3, 3.46, 14.23], [7.38, 5.52, 14.49], [5.24, 7.5, 14.99], [7.35, 9.52, 15.42], [5.25, 0.72, 15.83], [7.32, 2.83, 16.18], [5.24, 4.99, 16.59], [7.36, 7.05, 16.99], [5.24, 9.12, 17.42], [7.36, 0.42, 17.86], [5.23, 2.49, 18.22], [7.37, 4.57, 18.64], [5.25, 6.64, 19.03], [7.37, 8.72, 19.44], [5.25, 0.0, 19.89], [7.37, 2.08, 20.34], [5.26, 4.15, 20.77], [7.38, 6.22, 21.18], [5.27, 8.29, 21.58], [7.38, 10.37, 21.93], [5.26, 1.68, 22.37], [7.39, 3.74, 22.81], [5.27, 5.8, 23.21], [7.39, 7.97, 23.67], [5.27, 10.06, 23.92], [7.39, 1.26, 24.35], [2.12, 1.51, 13.27]]}, "notes_on_the_results": {"doubts": ["For the Ti interstitial, at the boundary: its highest hop along [1-50] moves 3 atoms at once, by 10.1 Å in all, in a cell only 8.5 Å wide, so its barrier may depend on that width."]}, "run_times": ["search for forms and paths on the learned potential PET-MAD (233 atoms): 6,188 s on 16 vCPUs (AMD EPYC).", "r²SCAN relaxations of forms, paths and saddles in the DFT code, 12 runs (233 atoms): 39 to 182 s each on one H100.", "force constants on the learned potential PET-MAD, from which DFT's optimiser starts, 7 runs (233 atoms): 80 to 123 s each on 8 vCPUs (AMD EPYC, Intel Xeon).", "search for forms and paths on the learned potential PET-MAD, 22 runs (129 to 233 atoms): 2 to 3,769 s each on 8 vCPUs (AMD EPYC, Intel Xeon).", "r²SCAN single point, with a search for lower electronic states, in the DFT code, 16 runs (129 to 433 atoms): 37 to 196 s each on one H100.", "PBEsol stresses of the perfect crystal, for its lattice, in the DFT code (2 atoms): 5 s on 16 vCPUs (AMD EPYC).", "PBEsol single point, with a search for lower electronic states, in the DFT code, 6 runs (129 to 233 atoms): 23 to 49 s each on one H100.", "RPBE stresses of the perfect crystal, for its lattice, in the DFT code (2 atoms): 5 s on 16 vCPUs (AMD EPYC).", "RPBE single point, with a search for lower electronic states, in the DFT code, 6 runs (129 to 233 atoms): 22 to 57 s each on one H100.", "r²SCAN single point, with a search for lower electronic states, in the DFT code (232 atoms): 71 s on one H200.", "r²SCAN relaxations of forms, paths and saddles in the DFT code, 17 runs (129 atoms): 213 to 5,205 s each on 8 vCPUs (AMD EPYC, AMD EPYC 9755).", "r²SCAN single point, with a search for lower electronic states, in the DFT code (128 atoms): 316 s on 16 vCPUs (AMD EPYC).", "PBEsol single point, with a search for lower electronic states, in the DFT code (128 atoms): 151 s on 16 vCPUs (AMD EPYC).", "RPBE single point, with a search for lower electronic states, in the DFT code (128 atoms): 141 s on 16 vCPUs (AMD EPYC).", "r²SCAN relaxation (129 atoms): 220 s on 8 vCPUs (AMD EPYC 9755).", "r²SCAN relaxation (433 atoms): 22 s on one H100."]}